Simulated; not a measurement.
{"material": "Pm-3m LaPd₃(110) on I4/mmm La₂O₂Te(103)", "family": "metals on semiconductors and insulators", "design": {"substrate": "La2O2Te", "film": "LaPd3", "fit": 1}, "method": "One abrupt interface between two stoichiometric slabs in vacuum, at 0 K, with the film strained to the substrate. Indices are on the axes of each space group's standard setting. Each crystal was relaxed beforehand in r²SCAN+rVV10 in VASP. The learned potential PET-MAD ranked its faces and endings, and with D3 chose the arrangement, and but for magnetic metals and some other magnets set the film's thinning and inner displacements and each slab's far face, which DFT holds as they are. r²SCAN+rVV10 in our DFT code (PAW, 480 eV, dipole correction) relaxed up to 6 Å on each side of the interface, and the same atoms of each slab alone, for up to three pairs of endings. The values are those of the pair with the highest work of separation less the cost of its two cuts, which is the potential's less what the bare slabs gain in DFT. Band edges are those of the unstrained bulk crystals in HSE06, plus any spin–orbit shift from r²SCAN in VASP, lined up by the atoms' potentials in each slab's middle, and followed to the interface along any field there.", "check_against_measurements": {"summary": "The barriers were compared with published measurements on 249 pairs, whatever face was measured and with a pair's two barriers related by its measured gap, and were 0.45 eV off for electrons and 0.53 for holes (root mean square), with the largest misses on wide gaps. Their differences between two substrates under one metal beat predicting none, though for electrons only narrowly without the gaps of over 5 eV, but those between two metals on one substrate didn't: they were 0.44 eV off against 0.38, though 70% of those measured at 0.2 eV or more had the right sign. The works were compared with those of 62 pairs, mostly from liquid drops on ceramics or glass and then raised by 28% (the median by which the solid metals' calculated surface energies exceed their liquids' measured surface tensions), and were 0.76 J/m² too high on average, most of all on nitrides, SiC and diamond, and their differences were worse than predicting none (1.04 against 0.54 J/m²). The dipole is unchecked. Where two metals' barriers were calculated to differ by 0.65 eV or more, the measured difference was typically a third of that, so a ranking of metals is the calculation's, and may not hold in real contacts. The 25 electron barriers that were calculated at 0.6 eV or less, with 1.5 eV or more for holes, were 0.5 eV too low on average. About a fifth of the library was added after this comparison: most of its magnets, ordered alloys and semimetals, every crystal of over 24 atoms, and those with Pr, Nd or a noble gas. Eleven electron barriers with those metals, seven of them Cr's, were then 0.77 eV off, or 0.43 without Cr on BN, which was 2.2 eV too low. Three more were stopped unfinished.", "properties": {"electron barrier": {"bar": "missed, with an error in a change of substrate of 0.63 eV, against a bar of 0.40 and 1.31 for predicting no change", "least_change_taken_as_resolved": "0.65 eV"}, "hole barrier": {"bar": "missed, with an error in a change of substrate of 0.80 eV, against a bar of 0.40 and 1.71 for predicting no change", "least_change_taken_as_resolved": "0.8 eV"}}, "failed": {"a barrier's change between two metals on one substrate": "an error of 0.44 eV, against a bar of 0.40 and 0.38 for predicting no change", "work of separation": "an error in a change of 1.04 J/m², against a bar of 0.45 and 0.54 for predicting no change"}}, "known_limit": "Against measurements of liquid metals on crystals with a gap, this method's works of separation did worse than predicting no change. They are those of ideal, clean faces, and can be many times the measured ones, above all on diamond, SiC and nitrides. Our DFT code often warns that a k-mesh, which is shifted off Γ, lacks the crystal's symmetry. For 107 bulk crystals with that warning, the HSE06 gaps were within 0.1 eV of VASP's. Its effect on the slabs is untested.", "warnings": ["Nothing tests how far the two crystals would react in time, or whether this interface could be grown. Other faces, endings or oxygen contents can give very different values."], "substrate": {"formula": "La2O2Te", "space_group": "I4/mmm", "lattice_lengths_A": [4.113, 4.113, 13.07], "face": "(103)", "cells_in_the_ending": 1, "outer_planes_before_relaxing": "O, La₂Te at 0.7 Å, O at 1.5 Å, O at 3.0 Å", "on_the_relaxed_bare_face": "each element's outermost atom lies at a depth of 0.0 Å for O, 0.7 Å for Te and 0.7 Å for La", "hse06_gap_eV": 2.62, "r2scan_rvv10_gap_without_spin_orbit_coupling_eV": 2.46, "spin_orbit_coupling_included": true, "bare_ionisation_energy_eV": 4.3, "bare_electron_affinity_eV": 1.68}, "film": {"formula": "LaPd3", "space_group": "Pm-3m", "lattice_lengths_A": [4.184, 4.184, 4.184], "face": "(110)", "cells_in_the_ending": 1, "outer_planes_before_relaxing": "Pd₂, LaPd at 1.5 Å, Pd₂ at 3.0 Å", "on_the_relaxed_bare_face": "each element's outermost atom lies at a depth of 0.0 Å for Pd and 1.1 Å for La", "note": "The lattice lengths are the unstrained crystal's, and the bare levels the strained film's.", "bare_work_function_eV": 4.22}, "fit": "3 cells of LaPd₃(110) on 2 of La₂O₂Te(103), with [001] along [010], in 73.9 Å² and 118 atoms; the film is strained by +1.3% and −1.7% in the plane and +0.5% along its normal", "values": {"electron_barrier_eV": 1.34, "hole_barrier_eV": 1.28, "work_of_separation_J_per_m2": 1.63, "shortest_distance_across_A": 2.13, "interface_dipole_eV": 1.2}, "standard_errors": {}, "definitions": {"electron_barrier_eV": "The substrate's conduction edge less the Fermi level.", "hole_barrier_eV": "The Fermi level less the substrate's valence edge.", "work_of_separation_J_per_m2": "The energy to part the interface into two relaxed slabs, with the film still strained.", "shortest_distance_across_A": "The shortest distance between an atom of the substrate and one of the film.", "interface_dipole_eV": "How far joining raises the film's levels against the substrate's, from where a common vacuum level puts them."}, "search": ["the learned potential PET-MAD, with D3's dispersion, relaxed 32 placings of 3 pairs of endings, and has a work of separation of 1.73 J/m² for this one", "La₂O₂Te ends, before relaxing and in one cell of its face, in O, La₂Te at 0.7 Å, O at 1.5 Å, O at 3.0 Å", "LaPd₃ ends, before relaxing and in one cell of its face, in Pd₂, LaPd at 1.5 Å, Pd₂ at 3.0 Å"], "other_endings": ["in the same DFT with LaPd₃ ending in Pd, LaPd at 1.5 Å, Pd₂ at 3.0 Å (the cut goes through a plane of Pd₂, and leaves it partly filled, with Pd), which ranks 0.15 J/m² behind: electron barrier 1.06 eV, hole barrier 1.56 eV, dipole +0.77 eV and work of separation 1.46 J/m², with a bare work function of 3.51 eV for LaPd₃ and Pd–O nearest across (its joined cell's furthest atom, of Pd, moved 0.96 Å)", "in the same DFT with LaPd₃ ending in LaPd, Pd₂ at 1.5 Å, LaPd at 3.0 Å, which ranks 0.64 J/m² behind: electron barrier 0.93 eV, hole barrier 1.68 eV, dipole +0.04 eV and work of separation 0.98 J/m², with a bare work function of 2.66 eV for LaPd₃ and La–O nearest across (its joined cell's furthest atom, of O, moved 0.38 Å)"], "bonding": "shortest distance across 2.13 Å (Pd–O, the film's atom first); contacts within 1.17 times their covalent radii and 0.7 Å of both atoms' shortest: Pd–O 1.4 per nm² at 2.13 Å, La–O 1.4 per nm² at 2.60 Å, Pd–Te 5.4 per nm² at 2.69–3.03 Å, Pd–La 12.2 per nm² at 2.82–3.80 Å", "structure": {"cell_A": [[4.113, 0.0, 0.0], [0.0, 17.974, 0.0], [0.0, 0.0, 44.8]], "symbols": "O La Te La O O La Te La O O La Te La O O La Te La O O La Te La O O La Te La O O La Te La O O La Te La O O La Te La O O La Te La O O La Te La O O La Te La O O La Te La O O La Te La O La Pd Pd Pd La Pd Pd Pd La Pd Pd Pd La Pd Pd Pd La Pd Pd Pd La Pd Pd Pd La Pd Pd Pd La Pd Pd Pd La Pd Pd Pd La Pd Pd Pd La Pd Pd Pd La Pd Pd Pd", "substrate_atoms": 70, "positions_from_the_learned_potential_A": [[2.06, 4.05, 6.84], [2.05, 1.77, 7.51], [2.05, 7.93, 7.5], [4.11, 4.91, 7.54], [4.11, 2.67, 8.25], [2.06, 1.33, 9.76], [4.11, 8.0, 10.37], [2.06, 5.1, 10.45], [4.11, 2.17, 10.6], [2.06, 8.9, 11.23], [0.0, 7.51, 12.71], [4.11, 5.23, 13.38], [2.06, 2.31, 13.45], [2.06, 8.38, 13.53], [2.06, 6.09, 14.2], [0.0, 4.68, 15.7], [4.11, 2.4, 16.37], [0.0, 8.47, 16.45], [2.06, 5.55, 16.52], [2.06, 3.27, 17.19], [0.0, 1.86, 18.69], [2.06, 8.57, 19.36], [0.0, 5.65, 19.44], [2.06, 2.73, 19.51], [2.06, 0.45, 20.18], [2.06, 8.1, 21.68], [2.05, 5.79, 22.26], [4.11, 2.83, 22.45], [4.11, 8.97, 22.47], [4.11, 6.7, 23.03], [2.06, 5.34, 24.57], [2.05, 3.06, 25.38], [0.0, 0.05, 25.45], [4.11, 6.23, 25.32], [4.11, 3.95, 25.83], [0.0, 13.03, 6.84], [4.11, 10.76, 7.51], [4.11, 16.92, 7.5], [2.05, 13.89, 7.54], [2.06, 11.66, 8.25], [0.0, 10.32, 9.76], [2.05, 16.99, 10.37], [0.0, 14.09, 10.45], [2.06, 11.16, 10.6], [4.11, 17.89, 11.23], [2.06, 16.49, 12.71], [2.06, 14.21, 13.38], [0.0, 11.29, 13.45], [0.0, 17.36, 13.53], [0.0, 15.08, 14.2], [2.06, 13.67, 15.7], [2.06, 11.39, 16.37], [2.06, 17.46, 16.45], [0.0, 14.54, 16.52], [0.0, 12.26, 17.19], [2.06, 10.85, 18.69], [4.11, 17.55, 19.36], [2.06, 14.63, 19.44], [0.0, 11.72, 19.51], [0.0, 9.43, 20.18], [0.0, 17.04, 21.7], [0.0, 14.77, 22.38], [2.06, 11.81, 22.46], [2.06, 17.91, 22.51], [2.06, 15.64, 23.2], [0.01, 14.21, 24.66], [0.01, 11.95, 25.28], [2.06, 9.07, 25.79], [2.06, 15.07, 25.56], [2.07, 12.73, 26.19], [2.08, 14.89, 37.96], [2.07, 11.89, 37.74], [0.02, 13.45, 36.53], [0.02, 10.33, 36.53], [2.07, 11.89, 34.94], [2.08, 14.88, 35.04], [0.02, 10.38, 33.5], [0.02, 13.39, 33.5], [2.07, 14.86, 31.98], [2.08, 11.89, 31.95], [0.02, 13.31, 30.57], [0.02, 10.47, 30.46], [2.07, 11.9, 28.64], [2.07, 15.01, 29.09], [0.02, 9.99, 27.62], [0.01, 13.78, 27.86], [2.08, 8.9, 37.96], [2.07, 5.89, 37.74], [0.02, 7.46, 36.53], [0.02, 4.34, 36.53], [2.07, 5.89, 34.94], [2.08, 8.89, 35.04], [0.02, 4.39, 33.5], [0.02, 7.4, 33.5], [2.07, 8.95, 31.98], [2.08, 5.9, 32.06], [0.02, 7.35, 30.66], [0.02, 4.41, 30.64], [2.08, 5.85, 29.09], [2.08, 8.89, 29.13], [0.02, 4.24, 27.92], [0.03, 7.41, 27.9], [2.08, 2.91, 37.96], [2.07, 17.88, 37.74], [0.02, 1.46, 36.53], [0.02, 16.32, 36.53], [2.07, 17.88, 34.94], [2.08, 2.9, 35.04], [0.02, 16.37, 33.5], [0.02, 1.41, 33.5], [2.07, 2.88, 32.04], [2.07, 17.86, 32.01], [0.02, 1.36, 30.59], [0.02, 16.41, 30.54], [2.07, 17.94, 28.98], [2.08, 2.86, 29.17], [0.01, 16.45, 27.64], [0.02, 1.52, 27.72]], "relaxed_positions_A": [[2.06, 4.05, 6.84], [2.05, 1.77, 7.51], [2.05, 7.93, 7.5], [4.11, 4.91, 7.54], [4.11, 2.67, 8.25], [2.06, 1.33, 9.76], [4.11, 8.0, 10.37], [2.06, 5.1, 10.45], [4.11, 2.17, 10.6], [2.06, 8.9, 11.23], [0.0, 7.51, 12.71], [4.11, 5.23, 13.38], [2.06, 2.31, 13.45], [2.06, 8.38, 13.53], [2.06, 6.09, 14.2], [0.0, 4.68, 15.7], [4.11, 2.4, 16.37], [0.0, 8.47, 16.45], [2.06, 5.55, 16.52], [2.06, 3.27, 17.19], [0.0, 1.86, 18.69], [2.06, 8.57, 19.36], [0.0, 5.65, 19.44], [2.06, 2.73, 19.51], [2.06, 0.45, 20.18], [2.06, 8.07, 21.67], [2.06, 5.75, 22.29], [4.11, 2.8, 22.45], [4.11, 8.94, 22.48], [4.11, 6.67, 23.05], [2.06, 5.29, 24.58], [2.06, 3.02, 25.4], [0.0, 0.02, 25.48], [4.11, 6.2, 25.36], [4.11, 3.9, 25.84], [0.0, 13.03, 6.84], [4.11, 10.76, 7.51], [4.11, 16.92, 7.5], [2.05, 13.89, 7.54], [2.06, 11.66, 8.25], [0.0, 10.32, 9.76], [2.05, 16.99, 10.37], [0.0, 14.09, 10.45], [2.06, 11.16, 10.6], [4.11, 17.89, 11.23], [2.06, 16.49, 12.71], [2.06, 14.21, 13.38], [0.0, 11.29, 13.45], [0.0, 17.36, 13.53], [0.0, 15.08, 14.2], [2.06, 13.67, 15.7], [2.06, 11.39, 16.37], [2.06, 17.46, 16.45], [0.0, 14.54, 16.52], [0.0, 12.26, 17.19], [2.06, 10.85, 18.69], [4.11, 17.55, 19.36], [2.06, 14.63, 19.44], [0.0, 11.72, 19.51], [0.0, 9.43, 20.18], [0.0, 17.02, 21.7], [0.0, 14.75, 22.4], [2.06, 11.82, 22.45], [2.06, 17.89, 22.52], [2.06, 15.62, 23.23], [0.0, 14.16, 24.69], [0.0, 11.88, 25.33], [2.06, 9.07, 25.64], [2.06, 15.02, 25.59], [2.06, 12.68, 26.26], [2.07, 14.86, 38.0], [2.07, 11.86, 37.77], [0.02, 13.42, 36.56], [0.02, 10.3, 36.56], [2.07, 11.85, 34.97], [2.07, 14.85, 35.08], [0.01, 10.35, 33.53], [0.01, 13.36, 33.53], [2.07, 14.83, 32.03], [2.07, 11.86, 31.98], [0.01, 13.3, 30.56], [0.01, 10.44, 30.47], [2.07, 11.84, 28.72], [2.07, 14.95, 29.1], [0.02, 9.94, 27.66], [0.01, 13.72, 27.85], [2.07, 8.87, 38.0], [2.07, 5.86, 37.77], [0.02, 7.42, 36.56], [0.02, 4.3, 36.56], [2.07, 5.86, 34.97], [2.07, 8.86, 35.08], [0.01, 4.36, 33.53], [0.01, 7.37, 33.53], [2.07, 8.91, 32.02], [2.07, 5.87, 32.1], [0.02, 7.34, 30.69], [0.01, 4.37, 30.66], [2.07, 5.81, 29.18], [2.07, 8.83, 29.15], [0.01, 4.2, 27.95], [0.02, 7.34, 27.94], [2.07, 2.88, 38.0], [2.07, 17.85, 37.77], [0.02, 1.43, 36.56], [0.02, 16.29, 36.56], [2.07, 17.85, 34.97], [2.07, 2.87, 35.08], [0.01, 16.34, 33.53], [0.01, 1.38, 33.53], [2.07, 2.85, 32.09], [2.07, 17.82, 32.04], [0.01, 1.34, 30.6], [0.01, 16.35, 30.55], [2.07, 17.9, 29.04], [2.07, 2.82, 29.2], [0.01, 16.4, 27.64], [0.01, 1.49, 27.73]], "largest_force_eV_per_A": 0.024}, "run_times": ["structure search with the learned potential PET-MAD and D3 (118 atoms): 150 s on 16 vCPUs (Intel Xeon).", "r²SCAN+rVV10 potentials and edges of a bulk crystal in our DFT code (5 atoms): 6 s on 16 vCPUs (AMD EPYC).", "HSE06 band edges of a bulk crystal in our DFT code (5 atoms): 17 s on 16 vCPUs (Intel Xeon).", "r²SCAN+rVV10 relaxation of a slab in our DFT code, 7 runs (48 to 118 atoms): 80 to 958 s each on 16 vCPUs (Intel Xeon).", "r²SCAN+rVV10 single point of a slab in our DFT code, 7 runs (48 to 118 atoms): 52 to 449 s each on 16 vCPUs (Intel Xeon)."]}